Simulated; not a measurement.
{"formula": "Zr5SbP2", "space_group": "I4/mcm", "property": "orbital make-up of the electronic states", "method": {"name": "r²SCAN, with Löwdin's projections of the states", "program": "our DFT code", "known_error": "In our tests on 61 crystals, our DFT code and VASP agreed within 0.05 eV on a centre and 1 point on a share nine times in ten, but another choice of orbitals often changes a share by 10 to 60% of itself, and typically moves a centre by 0.1 eV, or by 0.3 for an early metal's d and 0.7 for a metal's p."}, "notes": ["Our DFT code projects the states on free atoms' orbitals, made orthogonal by Löwdin's method, and our own script averages over energy, so counts and shares are approximate.", "A shell's centre is the mean energy of the middle 80% of its filled states, over all its element's atoms, and its marks are the means around their 10% and 90% points. Its count includes its share of the bonds, so a formally empty shell has one too.", "Energies are from the Fermi level, and states are counted down to −17 eV. A shell may have gaps between its marks, so its centre is a mean and needn't be a level. Weight in a distant band can pull a mark far out, and the centre too.", "Densities of states are of both spins, and are converged to about 5%, except beside narrow peaks and in dips. Those at the Fermi level are averaged over about 0.1 eV, so beside a steep edge they take in its tail.", "The rest of the states lies in shells that aren't named, such as most elements' outer s, or in no orbital, as between the atoms. Most metals' empty p shells aren't projected on, so their neighbours' counts and shares take in part of that weight.", "These states are calculated without spin–orbit coupling, which would split Sb 5p."], "values": {"filled_shells": {"Zr 4d": {"electrons_per_atom": 3.2, "centre_eV": -1.97, "lower_mark_eV": -6.2, "upper_mark_eV": -0.3}, "Sb 5s": {"electrons_per_atom": 1.4, "centre_eV": -10.29, "lower_mark_eV": -10.4, "upper_mark_eV": -9.1}, "Sb 5p": {"electrons_per_atom": 3.6, "centre_eV": -3.6, "lower_mark_eV": -5.1, "upper_mark_eV": -2.6}, "P 3p": {"electrons_per_atom": 3.6, "centre_eV": -4.13, "lower_mark_eV": -5.7, "upper_mark_eV": -2.3}}, "states_at_the_fermi_level_per_eV_per_atom": 0.45, "mean_states_per_eV_per_atom_in_ranges_from_the_fermi_level": {"−1.5 to 0 eV": 0.89, "−0.3 to 0 eV": 0.67, "0 to 0.3 eV": 0.39, "0 to 1.5 eV": 0.45}, "shares_at_the_fermi_level_percent": {"Zr 4d": 84, "P 3p": 5, "Sb 5p": 1, "the rest": 9}, "states_at_the_fermi_level_per_eV_per_atom_of_its_element": {"Zr 4d": 0.6, "Sb 5s": 0.01, "Sb 5p": 0.049, "P 3p": 0.095}}, "structure": {"cell": {"a": 7.031, "c": 12.626}, "sites": [["Zr", "4c", 0, 0, 0], ["Zr", "16l", 0.1576, 0.6576, 0.1394], ["Sb", "4a", 0, 0, 0.25], ["P", "8h", 0.3574, 0.8574, 0]], "relaxed_in": "r²SCAN", "starting_structure": "a guess, made by putting other elements into another crystal's structure, and relaxing or resizing it with learned potentials"}, "ground_state": {"method": "r²SCAN", "program": "our DFT code", "energy_above_hull_meV_per_atom": 0, "magnetic_order": "none"}, "notes_on_the_results": {"notes": ["Within 1.5 eV of the Fermi level the density of states, per eV and atom and averaged over about 0.1 eV, is highest (1.56) at −0.85 eV. It stays above half of that from −1.13 to −0.23 eV. Within 1.5 eV of the Fermi level it is lowest (0.31) at +0.45 eV."]}, "run_times": {"this_property": ["Our DFT code, r²SCAN single point with density of states (16 atoms, 6×6×6 k-mesh, 11×11×11 k-mesh for the density of states): 23 s on 16 vCPUs (AMD EPYC)."]}}